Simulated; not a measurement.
{"reaction": "Pt(CH3)2(CO)2 + CH4 → PtH(CH3)3(CO)2", "what": "Oxidative addition in the gas: the metal inserts into the C–H bond of CH4.", "about": "One reaction of two uncharged molecules in the gas. The first is a precursor for atomic layer or chemical vapour deposition, a fragment of one or the product of its earlier exchanges, and the other a co-reactant, etchant, by-product or radical that it may meet. Such reactions run where doses overlap, and are only analogues of those on a surface. The reaction was listed by rule, so the same pair may react faster in another way, and its molecules may never have been made. Each is taken as a monomer, though some, such as BH3 and many of Al's, dimerise. Formulas show which atoms are joined, and no multiple bonds.", "method": {"program": "PySCF 2.15.1, in Gaussian basis sets with density fitting. Elements beyond Kr have scalar-relativistic core potentials, and lighter ones no relativity.", "search": "The learned potential OrbMol-v2 searched each molecule's shapes, conformers and spins. It sought the path from random guesses with the bonds half made, and by drawing the free molecules together, and followed each saddle down on both sides. Isomers of one complex are taken to interconvert freely.", "structures": "The lowest few forms of each molecule and the lowest path's saddles were relaxed in ωB97X-D3(BJ), in def2-TZVP with def2-SVP on C and H. So were that path's intermediates, and the reactants' complex and the deepest one where the potential binds them by over 34 kJ/mol, in one whole spin. That functional also gave the harmonic vibrations (by finite differences), the dipoles, the Mayer bond orders and the Hirshfeld charges, whose free atoms are spherical, spin-restricted Hartree–Fock ones.", "energies": "Single points on those structures in def2-TZVPD, with no counterpoise correction. ωB97M-V is the main method, and each molecule has the spin that is lowest in it. Open shells are unrestricted, and so is a singlet saddle, pair's complex or molecule with a partly filled d shell, where ωB97X-D3(BJ) finds that lower. Those states were tested for stability only in that functional, from which the others start. The d⁰ molecules of Cr, Ru and Os were tested too, unless a doubt says otherwise, but are taken as open shells only where all four functionals prefer that by 8 kJ/mol or more, since exact exchange favours it. Other singlet molecules are restricted and untested. r²SCAN has no exact exchange, and usually puts barriers too low. Spin–orbit coupling is left out, but for the levels of free O, OH and halogen atoms, which are from separate first-order PBE0 runs in our DFT code.", "CCSD(T)": "On restricted Hartree–Fock orbitals with a frozen core, in def2-TZVPP, plus MP2's change on going to def2-QZVPP. It isn't extrapolated to a complete basis. Transition metals' outer s and p shells, and the d shells of Ga to Br and In to I, are correlated in these valence bases with no counterpoise correction, which overbinds their saddles and complexes (by up to 26 kJ/mol, or 39%, in a few tests in MP2).", "thermal_terms": "Ideal gases at 1 bar, of rigid rotors with unscaled harmonic vibrations, each in one conformer. The entropy of modes under about 100 cm⁻¹ is damped by Grimme's formula. All the methods share these terms.", "rates": "Transition-state theory from the free reactants over each saddle, with Eckart's tunnelling. That is in series with their meeting, as hard spheres 5 Å across, and with the products' parting, by detailed balance with such a meeting (or for a single product, with its falling apart at kT/h). They're forward rates, in the limit of high pressure, with any complex in a steady state. An error of 10 kJ/mol changes one eightfold at 300 °C. The shared entropies' error can be tenfold too, and isn't in the spread."}, "known_errors": ["Against measurements on small molecules, ωB97M-V missed three of our five marks. Its reaction enthalpies are off by 7 kJ/mol on average (8%) in 27 cases with no transition metal, which passed, and by 20 (24%) in 14 with one, which missed. Its 16 rates of abstraction are off threefold on average, which passed. Its 12 other rates are off twentyfold, and their changes between like cases by 106%, which missed. The worst are its only two of transition metals: Ti(NMe2)4 with NH3 is ten million times too slow, for no known reason, and Fe(CO)4 with H2, which changes spin, 20,000 times too fast. Its 20 activation energies are off by 7 kJ/mol (42%), which missed. In that order CCSD(T), which lacks that Ti case, is off by 6%, 16%, elevenfold, eightfold and 21%. Four more cases have no calculated rate. Nearly all the rates are of silanes and germanes, and none is of Mo, W, Ru, Rh or Ir, nor of an exchange between centres, a silylation, an addition to an oxo or a transfer of O.", "In 47 random cases with a rate, most of them small, a separate search from other random starts gave one over ten times higher in 1 (2%), by 300,000 times, and over ten times lower in 2.", "DFT refines only the potential's lowest saddle for a stage, unless that fails. "], "molecules": {"Pt(CH3)2(CO)2": {"spin": "singlet", "charges_e": ["Pt +0.27"], "dipole_D": 1.46, "symmetry_number": 2}, "CH4": {"spin": "singlet", "reacting_bonds": ["C–H 1.10 Å, order 1.00"], "dipole_D": 0.0, "symmetry_number": 12}, "PtH(CH3)3(CO)2": {"spin": "singlet", "reacting_bonds": ["Pt–C 2.16 Å, order 0.74", "Pt–H 1.63 Å, order 0.76"], "charges_e": ["Pt +0.41"], "dipole_D": 1.36, "symmetry_number": 1}}, "the_parted_bond_in_the_product": "C–H 3.78 Å, order 0.14", "reaction_enthalpy_at_298_K_kJ_mol": {"ωB97M-V": 141.9, "PW6B95-D3(BJ)": 155.2, "PBE0-D3(BJ)": 141.1, "r²SCAN-D4": 134.2, "CCSD(T)": 129.4, "range": "25.8 kJ/mol, 18% of their mean size", "signs": "agree"}, "of_which_zero_point_kJ_mol": 5.0, "reaction_entropy_at_298_K_J_mol_K": -142.4, "ωB97M-V_reaction_free_energy_at_1_bar_kJ_mol": {"100 °C": 195.3, "200 °C": 209.8, "300 °C": 224.1, "400 °C": 238.2}, "paths": [{"whole_spin": "singlet", "tries": 128, "path": "The lowest found. A lower one may exist.", "stages": [{"saddle_between": "the reactants' complex and the product, by descents on the potential, whose saddle is like this one", "imaginary_mode_cm-1": "993i", "enthalpy_over_the_free_reactants_at_298_K_kJ_mol": {"ωB97M-V": 230.4, "PW6B95-D3(BJ)": 241.2, "PBE0-D3(BJ)": 225.3, "r²SCAN-D4": 219.3, "CCSD(T)": 222.6, "range": "21.9 kJ/mol, 10% of their mean size", "signs": "agree"}, "of_which_zero_point_kJ_mol": -1.4, "entropy_at_298_K_J_mol_K": -140.2, "parting": ["C–H 1.52 Å, order 0.46"], "forming": ["Pt–C 2.25 Å, order 0.52", "Pt–H 1.64 Å, order 0.50"], "charge_on_the_first_reactants_atoms_e": 0.03, "structure_Å": "Pt 0.00 0.00 0.00; C 1.39 0.01 1.67; H 1.19 -0.75 2.45; H 1.39 1.00 2.16; H 2.41 -0.17 1.27; C 0.93 1.82 -0.45; H 0.62 2.18 -1.44; H 2.02 1.67 -0.45; H 0.70 2.59 0.30; C -1.60 1.04 0.43; O -2.47 1.70 0.75; C -0.58 -1.78 0.59; O -0.86 -2.82 0.97; C 1.37 -0.83 -1.58; H 1.51 -0.26 -2.51; H -0.07 -0.32 -1.61; H 1.19 -1.88 -1.83; H 2.29 -0.74 -0.99"}]}], "rates": {"°C": [100, 200, 300, 400], "log10_rate_constant_cm3_per_molecule_and_s": {"ωB97M-V": [-45.7, -38.8, -34.2, -31.0], "PW6B95-D3(BJ)": [-47.2, -40.0, -35.2, -31.8], "PBE0-D3(BJ)": [-45.0, -38.2, -33.8, -30.6], "r²SCAN-D4": [-44.1, -37.6, -33.2, -30.1], "CCSD(T)": [-44.6, -37.9, -33.5, -30.4], "range": [3.1, 2.4, 2.0, 1.7]}, "ωB97M-V_log10_chance_per_collision": [-36.5, -29.6, -25.1, -21.9], "ωB97M-V_limited_at_300_°C_by": "a saddle", "ωB97M-V_tunnelling_factor_at_the_highest_saddle": [2.0, 1.5, 1.3, 1.2]}, "doubts": ["A single product has to lose its energy in collisions, so at a reactor's low pressure the rate can be far lower, or the product may fall apart in another way.", "Some of these results are doubtful; see the notes after them."], "notes_on_the_results": {"doubts": ["The product's values are for its lowest isomer, whose new ligands are 173° apart. The path may end in a higher isomer that has them side by side, and no way between the two was sought."]}, "run_times": ["search over shapes, conformers and spins, with the learned potential OrbMol-v2, 3 runs (5 to 18 atoms): 9 to 83 s each on 4 vCPUs (AMD EPYC, Intel Xeon).", "ωB97X-D3(BJ) relaxations and vibrations, and single points in four functionals, in PySCF, 2 runs (13 to 18 atoms): 477 to 1,163 s each on 8 vCPUs (AMD EPYC).", "ωB97X-D3(BJ) relaxations and vibrations, and single points in four functionals, in PySCF (5 atoms): 15 s on 4 vCPUs (AMD EPYC).", "search for a reaction's path, with the learned potential OrbMol-v2, 2 runs (18 atoms): 479 to 699 s each on 16 vCPUs (AMD EPYC).", "ωB97X-D3(BJ) saddle search and vibrations, and single points in four functionals, in PySCF (18 atoms): 1,060 s on 8 vCPUs (Intel Xeon).", "CCSD(T) in a triple-zeta basis, and MP2 in that and a quadruple-zeta one, in PySCF, 2 runs (18 atoms): 4,830 to 5,165 s each on 32 vCPUs (AMD EPYC).", "CCSD(T) in a triple-zeta basis, and MP2 in that and a quadruple-zeta one, in PySCF (13 atoms): 2,012 s on 16 vCPUs (Intel Xeon).", "CCSD(T) in a triple-zeta basis, and MP2 in that and a quadruple-zeta one, in PySCF (5 atoms): 7 s on 4 vCPUs (AMD EPYC)."]}